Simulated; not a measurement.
{"reaction": "HfCp2Cl2 + SiH3NHSiH3 → Hf(N(SiH3)2)Cp2Cl + HCl", "site": "SiH3NHSiH3 stands for an imide bridge. The surface is silicon nitride.", "what": "Exchange. It breaks Hf–Cl and H–N, and makes Hf–N and H–Cl.", "abbreviations": {"Cp": "cyclopentadienyl, C5H5"}, "about": "In area-selective deposition, unwanted growth often starts at a few sites or flaws of the surface that should stay bare. This is one first reaction at such a site, of a precursor, a fragment of one, an inhibitor, a co-reactant or a by-product. The second reactant is a small molecule that stands for one site of a surface, and its other groups only cap the bonds that would go on into the solid. It's free in the gas, so it lacks the solid's stiffness, crowding and neighbouring sites, and a cap that bends round and binds can set a value or a trend. Each molecule is taken as a monomer, though some dimerise, as many of Al's do. The entropies and rates are those of two free molecules, so they don't give a chance of sticking to a surface. The reaction was listed by rule, so the same pair may react faster in another way, and its molecules may never have been made. A complex may be held by a cap, and needn't be the lowest. Formulas show which atoms were joined at the start, and no multiple bonds.", "method": {"program": "PySCF 2.15.1, in Gaussian basis sets with density fitting. Elements beyond Kr have scalar-relativistic core potentials, and lighter ones no relativity.", "search": "The learned potential OrbMol-v2 searched each molecule's shapes, conformers and spins. It sought the path from random guesses with the bonds half made, and by drawing the free molecules together, and followed each saddle down on both sides. Isomers of one complex are taken to interconvert freely.", "structures": "The lowest few forms of each molecule and the lowest path's saddles were relaxed in ωB97X-D3(BJ), in def2-TZVP with def2-SVP on C and H. So were that path's intermediates, and the reactants' complex and the deepest one where the potential binds them by over 34 kJ/mol, in one whole spin. That functional also gave the harmonic vibrations (by finite differences), the dipoles, the Mayer bond orders and the Hirshfeld charges, whose free atoms are spherical, spin-restricted Hartree–Fock ones.", "energies": "Single points on those structures in def2-TZVPD, with no counterpoise correction. ωB97M-V is the main method, and each molecule has the spin that is lowest in it. Open shells are unrestricted, and so is a singlet saddle, pair's complex or molecule with a partly filled d shell, where ωB97X-D3(BJ) finds that lower. Those states were tested for stability only in that functional, from which the others start. The d⁰ molecules of Cr, Ru and Os were tested too, unless a doubt says otherwise, but are taken as open shells only where all four functionals prefer that by 8 kJ/mol or more, since exact exchange favours it. Other singlet molecules are restricted and untested. r²SCAN has no exact exchange, and usually puts barriers too low. Spin–orbit coupling is left out, but for the levels of free O, OH and halogen atoms, which are from separate first-order PBE0 runs in our DFT code.", "thermal_terms": "Ideal gases at 1 bar, of rigid rotors with unscaled harmonic vibrations, each in one conformer. The entropy of modes under about 100 cm⁻¹ is damped by Grimme's formula. All the methods share these terms.", "rates": "Transition-state theory from the free reactants over each saddle, with Eckart's tunnelling. That is in series with their meeting, as hard spheres 5 Å across, and with the products' parting, by detailed balance with such a meeting (or for a single product, with its falling apart at kT/h). They're forward rates, in the limit of high pressure, with any complex in a steady state. An error of 10 kJ/mol changes one eightfold at 300 °C. The shared entropies' error can be tenfold too, and isn't in the spread."}, "known_errors": ["Against measurements on small molecules, ωB97M-V missed three of our five marks. Its reaction enthalpies are off by 7 kJ/mol on average (8%) in 27 cases with no transition metal, which passed, and by 20 (24%) in 14 with one, which missed. Its 16 rates of abstraction are off threefold on average, which passed. Its 12 other rates are off twentyfold, and their changes between like cases by 106%, which missed. The worst are its only two of transition metals: Ti(NMe2)4 with NH3 is ten million times too slow, for no known reason, and Fe(CO)4 with H2, which changes spin, 20,000 times too fast. Its 20 activation energies are off by 7 kJ/mol (42%), which missed. In that order CCSD(T), which lacks that Ti case, is off by 6%, 16%, elevenfold, eightfold and 21%. Four more cases have no calculated rate. Nearly all the rates are of silanes and germanes, and none is of Mo, W, Ru, Rh or Ir, nor of an exchange between centres, a silylation, an addition to an oxo or a transfer of O.", "In 47 random cases with a rate, most of them small, a separate search from other random starts gave one over ten times higher in 1 (2%), by 300,000 times, and over ten times lower in 2.", "DFT refines only the potential's lowest saddle for a stage, unless that fails. ", "No site's model was checked against a measurement on a surface. So a small difference between two sites may be chance."], "molecules": {"HfCp2Cl2": {"spin": "singlet", "reacting_bonds": ["Hf–Cl 2.41 Å, order 1.03"], "charges_e": ["Hf +0.51"], "dipole_D": 4.73, "symmetry_number": 2}, "SiH3NHSiH3": {"spin": "singlet", "reacting_bonds": ["H–N 1.01 Å, order 0.91"], "dipole_D": 0.92, "symmetry_number": 2}, "Hf(N(SiH3)2)Cp2Cl": {"spin": "singlet", "reacting_bonds": ["Hf–N 2.09 Å, order 0.88"], "charges_e": ["Hf +0.57"], "dipole_D": 4.09, "symmetry_number": 1}, "HCl": {"spin": "singlet", "reacting_bonds": ["H–Cl 1.28 Å, order 0.99"], "dipole_D": 1.26, "symmetry_number": 1}}, "reaction_enthalpy_at_298_K_kJ_mol": {"ωB97M-V": 79.5, "PW6B95-D3(BJ)": 78.0, "PBE0-D3(BJ)": 82.1, "r²SCAN-D4": 84.7, "range": "6.7 kJ/mol, 8% of their mean size", "signs": "agree"}, "of_which_zero_point_kJ_mol": -9.1, "reaction_entropy_at_298_K_J_mol_K": -43.8, "ωB97M-V_reaction_free_energy_at_1_bar_kJ_mol": {"100 °C": 95.8, "200 °C": 99.9, "300 °C": 103.9, "400 °C": 107.8}, "paths": [{"whole_spin": "singlet", "tries": 324, "path": "The lowest found. A lower one may exist.", "stages": [{"saddle_between": "the reactants' complex and the products' complex, by descents on the potential, whose saddle is like this one", "imaginary_mode_cm-1": "588i", "enthalpy_over_the_free_reactants_at_298_K_kJ_mol": {"ωB97M-V": 60.9, "PW6B95-D3(BJ)": 56.5, "PBE0-D3(BJ)": 53.3, "r²SCAN-D4": 57.6, "range": "7.6 kJ/mol, 13% of their mean size", "signs": "agree"}, "of_which_zero_point_kJ_mol": -4.8, "entropy_at_298_K_J_mol_K": -208.3, "parting": ["Hf–Cl 3.88 Å, order 0.16", "H–N 1.38 Å, order 0.26"], "forming": ["Hf–N 2.19 Å, order 0.68", "H–Cl 1.49 Å, order 0.62"], "charge_on_the_first_reactants_atoms_e": 0.09, "structure_Å": "Hf 0.00 0.00 0.00; C 1.43 0.08 -2.05; H 1.97 1.00 -2.25; C 0.12 -0.25 -2.50; H -0.53 0.35 -3.14; C -0.21 -1.53 -1.99; H -1.15 -2.05 -2.14; C 0.88 -1.99 -1.21; H 0.93 -2.94 -0.69; C 1.90 -0.99 -1.27; H 2.87 -1.04 -0.78; C 1.79 0.15 1.72; H 2.75 0.54 1.42; C 0.70 0.92 2.22; H 0.73 2.00 2.37; C -0.38 0.05 2.49; H -1.36 0.33 2.85; C 0.03 -1.27 2.16; H -0.59 -2.16 2.24; C 1.38 -1.21 1.72; H 1.98 -2.06 1.41; Cl 2.43 3.02 -0.08; Cl -2.37 -0.44 0.01; Si -1.31 3.02 0.73; H -0.54 4.14 1.32; H -2.46 3.57 -0.04; H -1.86 2.19 1.82; N -0.27 2.14 -0.38; H 1.02 2.58 -0.18; Si -0.55 2.84 -1.97; H -1.82 2.33 -2.55; H -0.66 4.32 -1.80; H 0.56 2.56 -2.89"}]}], "rates": {"°C": [100, 200, 300, 400], "log10_rate_constant_cm3_per_molecule_and_s": {"ωB97M-V": [-25.8, -23.8, -22.5, -21.5], "PW6B95-D3(BJ)": [-25.2, -23.3, -22.1, -21.1], "PBE0-D3(BJ)": [-24.8, -23.0, -21.8, -20.9], "r²SCAN-D4": [-25.4, -23.4, -22.2, -21.2], "range": [1.0, 0.8, 0.7, 0.6]}, "ωB97M-V_log10_chance_per_collision": [-16.3, -14.3, -13.0, -12.0], "ωB97M-V_limited_at_300_°C_by": "a saddle", "ωB97M-V_tunnelling_factor_at_the_highest_saddle": [1.0, 1.0, 1.0, 1.0]}, "run_times": ["search over shapes, conformers and spins, with the learned potential OrbMol-v2, 3 runs (2 to 23 atoms): 10 to 182 s each on 4 vCPUs (AMD EPYC).", "ωB97X-D3(BJ) relaxations and vibrations, and single points in four functionals, in PySCF, 2 runs (23 to 31 atoms): 2,091 to 6,142 s each on 16 vCPUs (AMD EPYC).", "ωB97X-D3(BJ) relaxations and vibrations, and single points in four functionals, in PySCF, 2 runs (2 to 10 atoms): 8 to 154 s each on 4 vCPUs (AMD EPYC, Intel Xeon).", "search over shapes, conformers and spins, with the learned potential OrbMol-v2 (31 atoms): 267 s on 16 vCPUs (AMD EPYC).", "search for a reaction's path, with the learned potential OrbMol-v2, 2 runs (33 atoms): 2,127 to 5,037 s each on 16 vCPUs (AMD EPYC).", "ωB97X-D3(BJ) saddle search and vibrations, and single points in four functionals, in PySCF (33 atoms): 3,894 s on 32 vCPUs (AMD EPYC)."]}